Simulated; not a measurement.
{"formula": "YInS3", "space_group": "Ama2", "property": "orbital make-up of the electronic states", "method": {"name": "r²SCAN+rVV10, with Löwdin's projections of the states", "program": "our DFT code", "known_error": "In our tests on 61 crystals, our DFT code and VASP agreed within 0.05 eV on a centre and 1 point on a share nine times in ten, but another choice of orbitals often changes a share by 10 to 60% of itself, and typically moves a centre by 0.1 eV, or by 0.3 for an early metal's d and 0.7 for a metal's p."}, "notes": ["Our DFT code projects the states on free atoms' orbitals, made orthogonal by Löwdin's method, and our own script averages over energy, so counts and shares are approximate.", "A shell's centre is the mean energy of the middle 80% of its filled states, over all its element's atoms, and its marks are the means around their 10% and 90% points. Its count includes its share of the bonds, so a formally empty shell has one too.", "Energies are from the valence-band top, and states are counted down to −17 eV. A shell may have gaps between its marks, so its centre is a mean and needn't be a level. Weight in a distant band can pull a mark far out, and the centre too.", "The shares of the highest filled and the lowest empty state are means over any states that are degenerate with them. Those within 0.3 eV can differ, since a flatter band nearby can outweigh that state.", "The rest of the states lies in shells that aren't named, such as most elements' outer s, or in no orbital, as between the atoms. Most metals' empty p shells aren't projected on, so their neighbours' counts and shares take in part of that weight.", "The d shell of Y is wide enough to take in part of the neighbours' states, so its weight in the filled states can be too high.", "These states are calculated without spin–orbit coupling, which would split In 5p.", "The remaining notes are on the crystal's structure and ground state.", "The gap in r²SCAN+rVV10 is typically 20 to 30% too narrow, by our tests."], "values": {"filled_shells": {"Y 4d": {"electrons_per_atom": 1.7, "centre_eV": null, "lower_mark_eV": null, "upper_mark_eV": -1.0}, "In 5s": {"electrons_per_atom": 0.9, "centre_eV": -6.03, "lower_mark_eV": -12.2, "upper_mark_eV": -3.7}, "In 5p": {"electrons_per_atom": 1.5, "centre_eV": null, "lower_mark_eV": null, "upper_mark_eV": -1.5}, "S 3p": {"electrons_per_atom": 4.7, "centre_eV": -1.77, "lower_mark_eV": -3.7, "upper_mark_eV": -0.6}}, "shares_within_0.3_eV_of_the_valence_band_top_percent": {"S 3p": 92, "Y 4d": 3, "In 5p": 1, "the rest": 4}, "shares_within_0.3_eV_of_the_conduction_band_bottom_percent": {"Y 4d": 35, "In 5s": 32, "S 3p": 16, "In 5p": 4, "the rest": 13}, "shares_of_the_highest_filled_state_percent": {"S 3p": 97, "the rest": 3}, "shares_of_the_lowest_empty_state_percent": {"In 5s": 37, "Y 4d": 26, "S 3p": 18, "In 5p": 2, "the rest": 17}}, "structure": {"cell": {"a": 4.044, "b": 20.574, "c": 6.527}, "sites": [["Y", "4b", 0.25, 0.1706, 0], ["In", "4b", 0.25, 0.3838, 0.0576], ["S", "4b", 0.25, 0.0697, 0.7198], ["S", "4b", 0.25, 0.2763, 0.2554], ["S", "4b", 0.25, 0.3911, 0.6892]], "relaxed_in": "r²SCAN+rVV10", "starting_structure": "a guess, made by putting other elements into a known structure and scaling its cell"}, "ground_state": {"method": "r²SCAN+rVV10", "program": "our DFT code", "energy_above_hull_meV_per_atom": 71, "magnetic_order": "none"}, "notes_on_the_results": {"notes": ["Part of Y 4d lies far down, among the s bands, which pull its lower mark down to −11.5 eV, and can pull its centre too, which comes out at −3.25 eV, so neither is given as a value.", "Part of In 5p lies far down, among the s bands, which pull its lower mark down to −11.7 eV, and can pull its centre too, which comes out at −5.24 eV, so neither is given as a value."]}, "run_times": {"this_property": ["Our DFT code, r²SCAN+rVV10 single point with density of states (10 atoms, 96 k-points, 1,134-point k-mesh for the density of states): 31 s on 16 vCPUs (AMD EPYC)."]}}